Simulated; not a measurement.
{"material": "amorphous Ge₂₀As₁₀Se₇₀", "family": "chalcogenide glasses", "design": {"Ge": 20, "As": 10, "Sb": 0, "Si": 0, "Ga": 0, "chalcogens": {"Se": 100}}, "nominal_atomic_percent": {"Ge": 20, "As": 10, "Se": 70.0}, "method": "One small cell of this glass, which a learned potential quenched from the melt. r²SCAN-D3 in the DFT code relaxed the atoms without spin, in a cell whose volume the potential had set, and HSE06 was run on the result. A gap lies between a cell's highest filled and lowest empty levels at Γ. The gap without tail states leaves about four orbitals per hundred atoms out of each band. The formation energy is from the elements' crystals, with no correction. The quench is many orders of magnitude faster than any real melt's, and the glass has no hydrogen or pores, so a deposited film may be denser or lighter. This composition may crystallise or unmix when it is really melted. In tests r²SCAN-D3 lowered the potential's resting cells by 20 to 75 meV/atom, so the potential's structures are approximate.", "check_against_measurements": "None of these values has been checked against measurements.", "atoms_in_the_cell": {"As": 8, "Ge": 16, "Se": 56}, "shows_crystalline_order": false, "formation_energy_ev_per_atom": -0.116, "r2scan_gap_ev": 1.085, "r2scan_gap_without_tail_states_ev": 1.703, "hse06_gap_ev": 1.567, "hse06_gap_without_tail_states_ev": 2.283, "relaxation": {"converged": true, "steps": 25, "energy_change_ev": -3.397, "largest_force_left_ev_per_angstrom": 0.04}, "structure_from_the_learned_potential": {"cubic_cell_side_angstrom": 13.726, "positions_angstrom": {"As": [[10.081, 7.676, 7.56], [7.384, 12.002, 2.736], [7.17, 7.529, 10.128], [1.458, 6.827, 3.028], [2.684, 10.517, 9.125], [2.257, 2.456, 13.155], [3.353, 1.679, 6.914], [10.88, 6.083, 12.763]], "Ge": [[6.994, 2.886, 6.828], [4.537, 3.413, 9.292], [4.889, 12.83, 9.438], [13.107, 10.813, 9.495], [13.274, 7.852, 11.437], [5.197, 0.563, 0.219], [7.373, 0.24, 11.711], [5.735, 9.245, 7.748], [0.224, 13.196, 3.576], [10.929, 12.824, 11.482], [11.32, 12.14, 1.239], [1.185, 3.189, 2.342], [0.423, 9.538, 4.589], [8.812, 4.101, 4.59], [10.378, 12.812, 3.989], [7.805, 6.03, 0.116]], "Se": [[9.196, 2.315, 6.108], [5.146, 12.751, 3.218], [7.227, 13.075, 9.511], [3.94, 4.895, 11.057], [5.625, 1.227, 2.468], [5.13, 9.894, 4.382], [10.206, 0.383, 1.988], [13.1, 0.091, 11.768], [6.694, 4.772, 5.421], [13.315, 6.668, 13.454], [3.552, 4.053, 7.254], [6.9, 3.398, 9.165], [10.935, 7.757, 10.998], [11.724, 4.651, 8.431], [1.738, 11.518, 4.435], [8.615, 4.864, 11.996], [5.981, 2.1, 12.318], [3.463, 1.187, 9.427], [11.647, 3.278, 10.348], [1.663, 1.404, 3.873], [6.557, 12.408, 13.318], [0.028, 2.566, 0.387], [13.724, 4.94, 3.456], [12.201, 13.668, 5.203], [4.86, 7.97, 9.515], [12.315, 9.924, 6.078], [9.204, 7.586, 5.324], [3.82, 11.465, 11.027], [5.603, 1.009, 6.329], [13.276, 8.918, 8.021], [13.644, 12.609, 1.234], [7.289, 8.999, 12.03], [2.858, 0.182, 0.08], [3.183, 3.834, 1.21], [0.175, 10.134, 11.648], [13.059, 1.45, 9.83], [6.967, 9.642, 2.961], [6.033, 7.562, 13.394], [10.52, 5.774, 4.615], [9.742, 7.169, 0.876], [1.704, 7.667, 5.288], [13.529, 8.547, 2.529], [10.962, 10.687, 3.088], [8.097, 9.153, 8.514], [10.914, 11.743, 9.356], [9.503, 5.477, 8.348], [0.976, 6.841, 9.789], [6.778, 4.547, 1.677], [8.253, 12.552, 4.967], [5.483, 7.997, 5.757], [10.38, 11.129, 13.056], [4.455, 11.387, 7.438], [1.613, 4.795, 10.842], [8.716, 3.364, 2.31], [1.078, 12.262, 8.665], [9.59, 1.042, 11.866]]}}, "structure_relaxed_by_dft": {"cubic_cell_side_angstrom": 13.726, "positions_angstrom": {"As": [[10.363, 7.034, 7.146], [7.381, 11.671, 2.944], [7.543, 7.626, 9.623], [1.229, 6.661, 3.601], [2.625, 10.678, 9.11], [2.389, 2.743, 0.008], [3.059, 1.49, 7.214], [11.107, 5.849, 12.83]], "Ge": [[6.529, 2.894, 6.36], [4.638, 3.563, 9.225], [4.907, 12.915, 9.529], [13.058, 10.843, 9.585], [13.623, 7.667, 11.592], [5.302, 0.559, 0.339], [7.413, 0.235, 11.791], [6.25, 9.925, 7.142], [0.202, 13.039, 3.87], [11.104, 12.98, 11.659], [11.346, 12.138, 1.421], [1.204, 3.056, 2.92], [0.011, 9.384, 4.875], [7.981, 4.137, 3.956], [10.244, 12.738, 4.129], [7.986, 6.578, 13.537]], "Se": [[8.56, 2.273, 5.348], [5.123, 12.43, 3.135], [7.215, 13.265, 9.522], [4.27, 4.919, 11.099], [5.928, 0.908, 2.6], [4.677, 9.278, 3.621], [10.059, 0.286, 2.102], [13.198, 0.388, 11.967], [5.915, 4.714, 4.993], [13.703, 6.641, 13.623], [3.148, 3.897, 7.393], [6.905, 3.511, 8.644], [11.446, 7.159, 10.82], [12.112, 4.275, 8.151], [1.516, 11.24, 4.748], [8.728, 5.166, 11.863], [6.132, 2.118, 12.424], [3.608, 1.313, 9.687], [12.559, 3.858, 10.414], [1.872, 1.036, 4.07], [6.469, 12.343, 13.253], [0.134, 2.633, 0.864], [0.1, 4.59, 4.328], [12.104, 13.652, 5.3], [5.379, 8.377, 8.844], [11.894, 9.91, 6.323], [8.699, 7.292, 5.481], [3.841, 11.497, 11.053], [5.164, 0.96, 6.188], [12.915, 8.923, 8.2], [13.662, 12.562, 1.54], [8.026, 9.237, 11.335], [2.951, 0.358, 0.225], [3.253, 3.821, 2.012], [0.359, 10.07, 11.569], [13.342, 1.594, 9.985], [6.914, 9.32, 2.947], [6.52, 8.348, 12.872], [9.537, 5.903, 3.805], [10.056, 7.401, 0.622], [1.23, 7.592, 5.838], [13.286, 8.275, 2.838], [10.764, 10.607, 3.142], [9.069, 8.841, 8.204], [10.93, 11.919, 9.556], [9.837, 4.831, 8.017], [1.495, 6.927, 9.948], [6.446, 5.449, 1.282], [8.236, 12.273, 5.244], [4.851, 8.444, 5.838], [10.744, 11.145, 13.114], [4.143, 11.862, 7.542], [1.911, 4.811, 10.864], [7.646, 3.478, 1.685], [0.921, 12.335, 8.681], [9.613, 1.066, 11.974]]}}, "run_times": ["a learned potential's quench at 0.5 K/ps in LAMMPS, 4 melts to a run, 4 runs (400 atoms): 5,002 to 6,341 s each on 4 vCPUs (AMD EPYC).", "a learned potential's quench of 6 small cells in LAMMPS (80 atoms): 239 s on 4 vCPUs (AMD EPYC).", "r²SCAN-D3 relaxation, 6 runs (80 atoms): 155 to 652 s each on 16 vCPUs (AMD EPYC).", "r²SCAN-D3 single point, 6 runs (80 atoms): 11 to 17 s each on 16 vCPUs (AMD EPYC, Intel Xeon).", "HSE06 single point, 6 runs (80 atoms): 32 to 48 s each on 16 vCPUs (AMD EPYC)."]}